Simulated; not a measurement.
{"property": "segregation of a dopant, solute or vacancy to a planar fault", "host": "W", "host_structure": "bcc", "fault": "top of the slip by 1/2[1 -1 1] on (1 1 0)", "guest": "S on a site of W", "series": ["Guests on sites of W at the top of the slip by 1/2[1 -1 1] on (1 1 0) in bcc W"], "definition": "A segregation energy is that of the cell with the guest at a site, less that with it at the reference, 10.2 Å from the fault's middle. A negative one means that the fault binds the guest. The crystal has slipped by 0.50 of the vector, where its energy is highest, so a negative one lowers the barrier to slip.", "method": "r²SCAN, with plane waves and PAW, in a fixed periodic cell of 120 sites, in which the faults lie 23 Å apart and the guest 9.0 Å from its images. The learned potential PET-MAD, which knows no charge, relaxed 15 starts, with the guest or its neighbours pushed off each site. r²SCAN relaxed every atom, from each ideal site and from a form off it, keeping each start's symmetry, with each atomic plane's centre held sideways. The plane waves faded out smoothly about a cutoff of 330 eV, with Gaussian smearing of 0.2 eV, and energies are taken to zero width. It was relaxed on 4×3×1 k-points, and its energy is on 7×6×2 (generalised). The DFT code's search for lower electronic states ran on each final structure, on the coarser mesh, and included magnetic ones. PBEsol and RPBE repeated the main sites as single points on r²SCAN's structures, at 330 and 330 eV. The structures were scaled by 0.995 for PBEsol and 1.009 for RPBE, which brings the pure host to that functional's own volume. There is no spin–orbit coupling, and no vibration or temperature. Neighbours are listed out to 3.35 Å, or to 1.22 times the nearest one's distance if that is more.", "known_errors": "These segregation energies haven't been checked against measurements. Wider or longer cells, or denser k-meshes, moved the energies of ten substitutional solutes in nonmagnetic elemental metals by 0.005 eV (5%) on average, and at most by 0.02. Larger cells weren't tried in compounds. A search with three times the starts and no symmetry changed one of 13 cases drawn at random, none of them an interstitial, by over 0.01 eV. That was Ni in TiN, by 0.06, which can leave its site in several directions. A metal's expansion is an estimate, corrected by the finer mesh's stress and a guessed stiffness, and can differ by 0.05 Å from its relaxed structure's.", "doubts": ["Some of these results are doubtful; see the notes after them."], "segregation_energy_on_the_site_nearest_the_fault's_middle_eV": {"r2SCAN": -1.407, "PBEsol": -1.076, "RPBE": -1.136}, "agreement": "The methods agree on the sign. They span 0.331, or 27% of their mean size.", "sites": [{"height_ang": -1.22, "segregation_energy_eV": {"r2SCAN": -1.407, "PBEsol": -1.076, "RPBE": -1.136}, "r2SCAN": {"without_the_guest": {"neighbours_ang": "6 W at 2.744, 2 W at 2.796, 4 W at 3.169", "bader_charge_e": 0.0}, "neighbours_ang": "1 W at 2.382, 1 W at 2.417, 1 W at 2.489, 1 W at 2.590, 1 W at 2.597, 1 W at 2.746, 1 W at 2.911, 1 W at 3.220", "move_off_the_site_ang": 0.89, "bader_charge_e": -1.1, "segregation_on_the_coarser_mesh_eV": -1.437}}, {"height_ang": -3.46, "segregation_energy_eV": {"r2SCAN": -0.276, "PBEsol": -0.221, "RPBE": -0.238}, "r2SCAN": {"without_the_guest": {"neighbours_ang": "2 W at 2.738, 6 W at 2.744, 2 W at 3.164, 4 W at 3.169", "bader_charge_e": 0.0}, "neighbours_ang": "1 W at 2.404, 1 W at 2.427, 1 W at 2.528, 1 W at 2.594, 1 W at 2.779, 1 W at 2.934, 1 W at 3.007, 1 W at 3.095, 1 W at 3.127, 1 W at 3.172, 1 W at 3.217, 1 W at 3.309", "move_off_the_site_ang": 0.51, "bader_charge_e": -1.02, "segregation_on_the_coarser_mesh_eV": -0.279}}, {"height_ang": -5.69, "segregation_energy_eV": {"r2SCAN": 0.024}, "r2SCAN": {"without_the_guest": {"neighbours_ang": "2 W at 2.738, 6 W at 2.744, 4 W at 3.166, 2 W at 3.169", "bader_charge_e": 0.0}, "neighbours_ang": "2 W at 2.479, 2 W at 2.510, 1 W at 2.786, 2 W at 3.018, 2 W at 3.042, 1 W at 3.181, 2 W at 3.242, 1 W at 3.267", "move_off_the_site_ang": 0.43, "bader_charge_e": -0.98, "segregation_on_the_coarser_mesh_eV": 0.017}}, {"height_ang": -7.93, "segregation_energy_eV": {"r2SCAN": 0.014}, "r2SCAN": {"without_the_guest": {"neighbours_ang": "8 W at 2.745, 6 W at 3.169", "bader_charge_e": 0.0}, "neighbours_ang": "2 W at 2.477, 1 W at 2.513, 1 W at 2.518, 1 W at 2.786, 1 W at 3.012, 1 W at 3.019, 1 W at 3.045, 1 W at 3.052, 1 W at 3.181, 1 W at 3.239, 1 W at 3.248, 1 W at 3.279", "move_off_the_site_ang": 0.44, "bader_charge_e": -0.98, "segregation_on_the_coarser_mesh_eV": 0.006}}, {"height_ang": -10.18, "role": "the reference", "stands_at_eV": 0.0, "r2SCAN": {"without_the_guest": {"neighbours_ang": "8 W at 2.744, 6 W at 3.169", "bader_charge_e": 0.0}, "neighbours_ang": "2 W at 2.481, 2 W at 2.512, 1 W at 2.785, 2 W at 3.019, 2 W at 3.045, 1 W at 3.187, 2 W at 3.243, 1 W at 3.275", "move_off_the_site_ang": 0.44, "bader_charge_e": -0.98}}], "change_in_the_fault's_energy_for_each_percent_of_those_sites_mJ_per_m2": {"about": "It's an estimate for dilute guests spread at random, with no segregation. One part sums the energies on the 6 atomic planes of W nearest the fault, and is uncertain by about 1.9, from the reference alone. The other is from the clean fault's energies in the DFT code under biaxial strains of ±2%, as each per cent changes the lattice by −0.027%, taken as alike along all axes.", "r2SCAN": -75.4, "its_parts": {"from_the_sites": -74.9, "from_the_lattice": -0.5}}, "relaxation_volume_at_the_reference_from_the_cell's_pressure_r2SCAN_ang3": -1.3, "clean_fault_r2SCAN": {"energy_mJ_per_m2": 1942, "expansion_along_the_normal_ang": 0.18, "volume_for_each_site_ang3": 16.04}, "perfect_crystal_r2SCAN": {"space_group": "Im-3m (229)", "unstrained_cell_to_which_the_indices_refer": {"a_ang": 3.169, "b_ang": 3.169, "c_ang": 3.169, "alpha": 90.0, "beta": 90.0, "gamma": 90.0}, "bulk_modulus_at_fixed_shape_and_sites_GPa": 319}, "structures_r2SCAN": {"about": "The atoms are those nearest the guest, in Å from it, with z along the fault's normal.", "cell_ang": [[7.318, -5.175, 0.0], [1.83, 10.35, 0.0], [0.457, -1.294, 22.59]], "at_a_height_of_-1.22_ang": ["S 0.000 0.000 0.000", "W -1.060 0.687 2.019", "W 1.313 -1.940 -0.599", "W -2.327 0.722 -0.511", "W -1.519 -2.015 -0.584", "W 1.709 0.620 1.855", "W -0.130 -1.970 1.908", "W -0.564 -0.662 -2.779", "W 3.098 0.715 -0.507", "W -0.543 3.363 -0.541", "W 1.237 1.919 -2.743", "W 2.165 -0.645 -2.791", "W -1.473 1.933 -2.770", "W 2.632 -1.968 1.881", "W 0.818 3.251 1.920", "W -2.869 -1.972 1.900", "W 2.182 3.278 -0.539", "W -1.936 3.207 1.891", "W 0.806 -0.659 4.140", "W -3.771 0.625 1.914", "W 0.348 -3.258 -2.785", "W -3.309 -0.654 -2.769", "W -0.527 -4.496 -0.515", "W -0.112 1.936 4.167", "W -1.944 -0.668 4.153", "W -4.207 -1.880 -0.539", "W -3.285 3.288 -0.560", "W -2.416 -3.262 -2.783", "W 0.807 -4.529 1.911", "W 2.223 -4.475 -0.528"], "at_the_reference": ["S 0.000 0.000 0.000", "W 1.137 1.129 -1.893", "W -0.685 -1.452 -1.893", "W -2.483 -0.169 0.337", "W -0.670 2.398 0.338", "W -1.631 1.153 -1.940", "W 1.160 -2.767 0.330", "W 2.997 -0.172 0.329", "W 1.143 1.140 2.580", "W -0.696 -1.458 2.582", "W 2.087 -1.477 -1.903", "W 2.112 2.435 0.354", "W -1.593 -2.803 0.354", "W -1.605 1.133 2.620", "W 2.050 -1.451 2.569", "W 0.230 -0.164 -4.140", "W 0.230 3.717 -1.892", "W -3.428 -1.455 -1.892", "W -3.411 2.410 0.344", "W 3.883 1.129 -1.895", "W 0.229 -4.038 -1.895", "W 0.227 3.711 2.574", "W -3.424 -1.451 2.573", "W 0.233 -4.038 2.575", "W 3.886 1.126 2.575", "W 0.229 -0.162 4.812", "W -2.519 -0.164 -4.151", "W -0.685 2.430 -4.152", "W -2.511 3.724 -1.910"]}, "notes_on_the_results": {"doubts": ["The guest lies 0.44 Å off its site at the reference, and not every direction was tried at each site. "]}, "run_times": ["r²SCAN relaxation of the perfect crystal, in the DFT code (1 atoms): 11 s on 8 vCPUs (AMD EPYC).", "r²SCAN single points of the perfect crystal, in the DFT code (10 atoms): 65 s on 8 vCPUs (AMD EPYC).", "r²SCAN relaxations and single points along a slip, in the DFT code (10 atoms): 634 s on 16 vCPUs (AMD EPYC).", "a search of a guest's sites and forms on the learned potential PET-MAD (120 atoms): 62 s on 16 vCPUs (AMD EPYC).", "r²SCAN runs of the wide cell without a guest, in the DFT code, 2 runs (120 atoms): 424 to 864 s each on 16 vCPUs (AMD EPYC, AMD EPYC 9755).", "r²SCAN relaxation and single point of a guest at one site, in the DFT code, 10 runs (120 atoms): 1,893 to 10,179 s each on 16 vCPUs (AMD EPYC 9755, Intel Xeon, Intel Xeon 6975P-C, Intel Xeon Platinum 8488C).", "PBEsol search for the perfect crystal's volume, in the DFT code (1 atoms): 5 s on 8 vCPUs (AMD EPYC).", "PBEsol single points on r²SCAN's structures, in the DFT code, 3 runs (120 atoms): 1,009 to 2,419 s each on 16 vCPUs (Intel Xeon).", "RPBE search for the perfect crystal's volume, in the DFT code (1 atoms): 5 s on 8 vCPUs (AMD EPYC).", "RPBE single points on r²SCAN's structures, in the DFT code, 3 runs (120 atoms): 661 to 864 s each on 16 vCPUs (AMD EPYC, AMD EPYC 9755)."]}